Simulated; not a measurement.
{"material": "I-42d CuPN₂(101) on P-4m2 InGaSb₂(001) [zincblende (100)]", "family": "junctions of semiconductors and insulators", "design": {"substrate": "InGaSb2", "film": "CuPN2", "fit": 1}, "method": "One abrupt interface between two stoichiometric slabs in vacuum, at 0 K, with the film strained to the substrate. Indices are on the axes of each space group's standard setting. Each crystal was relaxed beforehand in r²SCAN+rVV10 in VASP. The learned potential PET-MAD ranked its faces and endings, and with D3 chose the arrangement, and but for magnetic metals and some other magnets set the film's thinning and inner displacements and each slab's far face, which DFT holds as they are. r²SCAN+rVV10 in our DFT code (PAW, 480 eV, dipole correction) relaxed up to 6 Å on each side of the interface, and the same atoms of each slab alone, for up to three pairs of endings. The values are those of the pair with the highest work of separation less the cost of its two cuts, which is the potential's less what the bare slabs gain in DFT. A further search with PET-MAD and D3 then tried InGaSb₂(001) with endings that keep alternate atoms of a plane, as on a chessboard. Its best pair of endings was relaxed in the same way, with its next if that was within 0.5 J/m², unless the potential put them over 1.5 J/m² behind the first search's best. They're ranked against single points of the first search's leading pair on that build, whose relaxed bare film they use where they share it. In that ranking the cuts' costs are from the bare slabs' DFT energies. Any lead of under 0.4 J/m² then counts as a tie, as does one against a further pair that rests on the cost of a slab whose two faces are unlike. Band edges are those of the unstrained bulk crystals in HSE06, plus any spin–orbit shift, lined up by the atoms' potentials in each slab's middle, and followed to the interface along any field there. The spin–orbit shifts of InGaSb₂ are HSE06's own, on that build. They're how far the whole zone's edges move, against the mean potential, when the coupling is turned on. The spin–orbit shifts of CuPN₂ are from r²SCAN in VASP.", "check_against_measurements": {"summary": "The valence offsets were compared with published measurements on 103 pairs, whatever face was measured, and the conduction offsets on 40, many of them derived from measured gaps. They were 0.91 and 0.93 eV off (root mean square). Half of the valence offsets were within 0.38 eV, but 19 missed by over 1 eV, and the worst by 3.9 eV. Sorted afterwards, those with a face that is said to be made neutral by a partly filled plane, or with a warning of a field, did no better than predicting no change, and those with a gap of over 6 eV were about 1.2 eV off. The work and the dipole are unchecked. About a fifth of the library was added after this comparison: most of its magnets, ordered alloys and semimetals, every crystal of over 24 atoms, and those with Pr, Nd or a noble gas.", "properties": {"valence offset": {"bar": "missed, with a mean error in a change of 0.92 eV, against a bar of 0.35 and 1.76 for predicting no change", "least_change_taken_as_resolved": "0.95 eV"}, "conduction offset": {"bar": "missed, with a mean error in a change of 0.70 eV, against a bar of 0.35 and 1.42 for predicting no change", "least_change_taken_as_resolved": "0.95 eV"}}}, "known_limit": "Our DFT code often warns that a k-mesh, which is shifted off Γ, lacks the crystal's symmetry. For 107 bulk crystals with that warning, the HSE06 gaps were within 0.1 eV of VASP's. Its effect on the slabs is untested.", "warnings": ["Under this face, InGaSb₂'s ordered cell has planes with unlike shares of In and Ga, where a random alloy's are alike. So its bare levels and the values belong to this ordering and ending, and needn't be the alloy's.", "InGaSb₂ is a small ordered cell, which stands for a crystal whose mixed atoms are usually disordered. Its gap and band edges may differ from a random one's by a few tenths of an eV.", "Nothing tests how far the two crystals would react in time, or whether this interface could be grown. Other faces, endings or oxygen contents can give very different values."], "caution": "Some of these results are doubtful; see the notes after them.", "substrate": {"formula": "InGaSb2", "space_group": "P-4m2", "lattice_lengths_A": [4.445, 4.445, 6.388], "face": "(001)", "cells_in_the_ending": 2, "outer_planes_before_relaxing": "Sb, Ga₂ at 1.5 Å, Sb₂ at 3.0 Å", "on_the_relaxed_bare_face": "each element's outermost atom lies at a depth of 0.0 Å for Sb, 2.0 Å for Ga and 5.0 Å for In", "hse06_gap_eV": 0.08, "r2scan_rvv10_gap_without_spin_orbit_coupling_eV": 0.07, "spin_orbit_coupling_included": true, "bare_ionisation_energy_eV": null, "bare_electron_affinity_eV": null}, "film": {"formula": "CuPN2", "space_group": "I-42d", "lattice_lengths_A": [4.45, 4.45, 7.667], "face": "(101)", "cells_in_the_ending": 2, "outer_planes_before_relaxing": "Cu, N at 0.5 Å, Cu at 1.0 Å, P₂N₂ at 1.8 Å", "on_the_relaxed_bare_face": "each element's outermost atom lies at a depth of 0.0 Å for Cu, 0.2 Å for N and 1.5 Å for P", "note": "The lattice lengths are the unstrained crystal's, and the bare levels the strained film's.", "hse06_gap_eV": 3.29, "r2scan_rvv10_gap_without_spin_orbit_coupling_eV": 2.11, "spin_orbit_coupling_included": true, "bare_ionisation_energy_eV": 6.33, "bare_electron_affinity_eV": 3.05}, "fit": "4 cells of CuPN₂(101) on 4 of InGaSb₂(001), in 79.0 Å² and 224 atoms; the film is strained by +0.3% and −0.1% in the plane and +0.0% along its normal", "values": {"valence_offset_eV": -1.25, "conduction_offset_eV": 1.95, "work_of_separation_J_per_m2": null, "shortest_distance_across_A": 1.92, "interface_dipole_eV": null, "alignment": "straddling (type I), with the lower conduction edge in InGaSb₂ and the higher valence edge in InGaSb₂"}, "standard_errors": {"work_of_separation_J_per_m2": null, "valence_offset_eV": 0.24, "conduction_offset_eV": 0.24, "interface_dipole_eV": null, "shortest_distance_across_A": 0.16}, "definitions": {"valence_offset_eV": "The film's valence edge less the substrate's.", "conduction_offset_eV": "The film's conduction edge less the substrate's.", "work_of_separation_J_per_m2": "The energy to part the interface into two relaxed slabs, with the film still strained.", "shortest_distance_across_A": "The shortest distance between an atom of the substrate and one of the film.", "interface_dipole_eV": "How far joining raises the film's levels against the substrate's, from where a common vacuum level puts them.", "standard_errors": "Rough allowances for tied endings, a field in a slab, charge in r²SCAN's bands or a semimetal's gap on the k-mesh. They aren't statistical, and leave out the method's own error."}, "search": ["InGaSb₂(001) is made neutral by a partly filled outer plane, and ends, before relaxing and in 2 cells of its face, in Sb, Ga₂ at 1.5 Å, Sb₂ at 3.0 Å", "CuPN₂(101) is made neutral by a partly filled outer plane, and ends, before relaxing and in 2 cells of its face, in Cu, N at 0.5 Å, Cu at 1.0 Å, P₂N₂ at 1.8 Å", "InGaSb₂'s indices are on its ordered cell's axes, and its (001) is the (100) face of its parent zincblende"], "other_endings": null, "bonding": "shortest distance across 1.92 Å (N–Ga, the film's atom first); contacts within 1.17 times their covalent radii and 0.7 Å of both atoms' shortest: N–Ga 2.5 per nm² at 1.92–2.21 Å, N–Sb 1.3 per nm² at 2.23 Å, Cu–Ga 6.3 per nm² at 2.37–2.61 Å, P–Ga 1.3 per nm² at 2.43 Å, Cu–Sb 5.1 per nm² at 2.50–2.60 Å, P–Sb 1.3 per nm² at 2.70 Å", "structure": {"cell_A": [[0.0, 8.889, 0.0], [-8.889, 0.0, 0.0], [0.0, 0.0, 60.48]], "symbols": "Sb In In Sb Sb Ga Ga Sb Sb In In Sb Sb Ga Ga Sb Sb In In Sb Sb Ga Ga Sb Sb In In Sb Sb Ga Ga Sb Sb In In Sb Sb Ga Ga Sb Sb In In Sb Sb Ga Ga Sb Sb In In Sb Sb Ga Ga Sb Sb In In Sb Sb Ga Ga Sb Cu N Cu N N P P N N P P N N Cu Cu N N Cu Cu N N P P N N P P N N Cu Cu N N Cu Cu N N P P N N P P N N Cu Cu N N Cu Cu N N P P N N P P N N Cu Cu N N Cu Cu N N P P N N P P N N Cu N Cu Cu N Cu N N P P N N P P N N Cu Cu N N Cu Cu N N P P N N P P N N Cu Cu N N Cu Cu N N P P N N P P N N Cu Cu N N Cu Cu N N P P N N P P N N Cu Cu N N Cu Cu N N P P N N P P N N Cu N Cu", "substrate_atoms": 64, "positions_from_the_learned_potential_A": [[-6.67, 4.02, 7.64], [-0.53, 0.08, 9.73], [-8.38, 4.52, 9.72], [-8.87, 6.73, 11.36], [-0.02, 2.29, 11.36], [-2.23, 6.64, 12.85], [-2.22, 2.24, 12.89], [-6.67, 4.44, 14.35], [-2.22, 4.44, 14.35], [0.0, 0.0, 16.06], [0.0, 4.44, 16.06], [0.0, 6.67, 17.77], [0.0, 2.22, 17.77], [-2.22, 6.67, 19.26], [-2.22, 2.22, 19.26], [-6.67, 4.44, 20.74], [-2.22, 4.44, 20.74], [0.0, 0.0, 22.45], [0.0, 4.44, 22.45], [0.0, 6.67, 24.16], [0.0, 2.22, 24.16], [-2.22, 6.67, 25.64], [-2.22, 2.22, 25.64], [-6.67, 4.44, 27.13], [-2.22, 4.44, 27.13], [-0.03, 8.51, 28.84], [-0.03, 4.5, 28.83], [-8.47, 6.49, 30.75], [-8.86, 2.12, 30.37], [-1.4, 7.16, 32.58], [-1.96, 0.67, 31.86], [-1.22, 3.23, 32.82], [-2.23, 8.46, 7.64], [-4.98, 4.52, 9.73], [-3.94, 0.08, 9.72], [-4.43, 2.28, 11.36], [-4.47, 6.74, 11.36], [-6.67, 2.2, 12.85], [-6.67, 6.68, 12.89], [-2.22, 0.0, 14.35], [-6.67, 0.0, 14.35], [-4.44, 4.44, 16.06], [-4.44, 0.0, 16.06], [-4.44, 2.22, 17.77], [-4.44, 6.67, 17.77], [-6.67, 2.22, 19.26], [-6.67, 6.67, 19.26], [-2.22, 0.0, 20.74], [-6.67, 0.0, 20.74], [-4.44, 4.44, 22.45], [-4.44, 0.0, 22.45], [-4.44, 2.22, 24.16], [-4.44, 6.67, 24.16], [-6.67, 2.22, 25.64], [-6.67, 6.67, 25.64], [-2.22, 0.0, 27.13], [-6.67, 0.0, 27.13], [-4.45, 4.53, 28.89], [-4.42, 0.01, 28.79], [-4.09, 2.21, 30.48], [-4.15, 6.8, 30.67], [-6.53, 2.05, 31.58], [-6.21, 4.53, 32.24], [-6.22, 8.21, 32.15], [-3.84, 4.22, 52.84], [-2.81, 2.69, 52.72], [-1.51, 4.01, 52.01], [-4.37, 0.93, 51.38], [-8.74, 3.11, 51.41], [-3.13, 2.02, 51.31], [-7.51, 4.27, 51.41], [-6.18, 3.48, 50.72], [-1.71, 1.23, 50.77], [-4.81, 4.23, 50.31], [-0.3, 1.99, 50.33], [-3.59, 3.1, 50.06], [-8.02, 0.87, 50.06], [-2.02, 4.22, 49.38], [-6.47, 2.0, 49.43], [-5.07, 0.56, 48.84], [-0.64, 2.76, 48.86], [-3.71, 2.02, 48.38], [-8.17, 4.25, 48.39], [-2.13, 0.9, 47.58], [-6.58, 3.13, 47.59], [-0.92, 2.02, 47.44], [-5.37, 4.24, 47.44], [-3.98, 3.5, 46.93], [-8.43, 1.27, 46.93], [-2.59, 4.24, 46.46], [-7.03, 2.02, 46.46], [-1.38, 3.13, 46.31], [-5.82, 0.91, 46.31], [-8.69, 4.23, 45.49], [-4.25, 2.01, 45.49], [-2.83, 0.54, 45.01], [-7.28, 2.76, 45.01], [-1.46, 2.03, 44.54], [-5.91, 4.25, 44.54], [-8.78, 0.91, 43.73], [-4.34, 3.14, 43.73], [-7.57, 2.02, 43.58], [-3.13, 4.24, 43.58], [-1.74, 3.5, 43.08], [-6.19, 1.27, 43.08], [-0.35, 4.24, 42.61], [-4.79, 2.02, 42.61], [-8.03, 3.13, 42.46], [-3.58, 0.91, 42.46], [-6.45, 4.23, 41.64], [-2.01, 2.01, 41.64], [-0.59, 0.54, 41.17], [-5.04, 2.76, 41.17], [-8.11, 2.03, 40.69], [-3.67, 4.25, 40.69], [-6.54, 0.91, 39.88], [-2.1, 3.14, 39.88], [-5.33, 2.02, 39.73], [-0.89, 4.24, 39.73], [-8.39, 3.5, 39.23], [-3.95, 1.27, 39.23], [-7.0, 4.25, 38.74], [-2.55, 2.02, 38.77], [-5.8, 3.13, 38.6], [-1.35, 0.91, 38.6], [-4.23, 4.2, 37.85], [-8.66, 2.01, 37.79], [-7.28, 0.55, 37.31], [-2.83, 2.78, 37.35], [-5.9, 2.03, 36.78], [-1.45, 4.25, 36.81], [-4.3, 0.87, 36.15], [-8.78, 3.15, 36.07], [-3.11, 2.01, 35.92], [-7.58, 4.27, 35.83], [-6.2, 3.49, 35.35], [-1.74, 1.27, 35.46], [-4.75, 4.26, 34.95], [-0.37, 2.01, 34.94], [-3.61, 3.1, 34.81], [-8.03, 0.93, 34.75], [-6.42, 1.95, 33.99], [-4.92, 0.6, 33.56], [-3.53, 1.98, 33.09], [-3.84, 8.66, 52.84], [-2.81, 7.13, 52.72], [-1.51, 8.45, 52.01], [-4.37, 5.37, 51.38], [-8.74, 7.55, 51.41], [-3.13, 6.47, 51.31], [-7.51, 8.71, 51.41], [-6.18, 7.92, 50.72], [-1.71, 5.67, 50.77], [-4.81, 8.67, 50.31], [-0.3, 6.44, 50.33], [-3.59, 7.55, 50.06], [-8.02, 5.32, 50.06], [-2.02, 8.67, 49.38], [-6.47, 6.45, 49.43], [-5.07, 5.0, 48.84], [-0.64, 7.21, 48.86], [-3.71, 6.46, 48.38], [-8.17, 8.7, 48.39], [-2.13, 5.35, 47.58], [-6.58, 7.57, 47.59], [-0.92, 6.46, 47.44], [-5.37, 8.69, 47.44], [-3.98, 7.94, 46.93], [-8.43, 5.72, 46.93], [-2.59, 8.68, 46.46], [-7.03, 6.46, 46.46], [-1.38, 7.57, 46.31], [-5.82, 5.35, 46.31], [-8.69, 8.68, 45.49], [-4.25, 6.45, 45.49], [-2.83, 4.98, 45.01], [-7.28, 7.21, 45.01], [-1.46, 6.47, 44.54], [-5.91, 8.7, 44.54], [-8.78, 5.36, 43.73], [-4.34, 7.58, 43.73], [-7.57, 6.46, 43.58], [-3.13, 8.68, 43.58], [-1.74, 7.94, 43.08], [-6.19, 5.72, 43.08], [-0.35, 8.68, 42.61], [-4.79, 6.46, 42.61], [-8.03, 7.57, 42.46], [-3.58, 5.35, 42.46], [-6.45, 8.68, 41.64], [-2.01, 6.45, 41.64], [-0.59, 4.98, 41.17], [-5.04, 7.21, 41.17], [-8.11, 6.47, 40.69], [-3.67, 8.7, 40.69], [-6.54, 5.36, 39.88], [-2.1, 7.58, 39.88], [-5.33, 6.46, 39.73], [-0.89, 8.68, 39.73], [-8.39, 7.94, 39.23], [-3.95, 5.72, 39.23], [-7.0, 8.69, 38.75], [-2.55, 6.46, 38.77], [-5.8, 7.57, 38.6], [-1.34, 5.35, 38.61], [-4.22, 8.65, 37.85], [-8.66, 6.47, 37.76], [-7.27, 5.0, 37.3], [-2.83, 7.22, 37.35], [-5.9, 6.47, 36.8], [-1.44, 8.67, 36.8], [-4.31, 5.31, 36.16], [-8.79, 7.59, 36.04], [-3.11, 6.43, 35.91], [-7.58, 8.69, 35.84], [-6.17, 7.93, 35.39], [-1.74, 5.7, 35.45], [-4.73, 8.69, 34.96], [-0.41, 6.48, 34.83], [-3.59, 7.53, 34.8], [-8.04, 5.37, 34.73], [-6.55, 6.45, 33.93], [-4.94, 5.08, 33.58], [-3.62, 6.44, 33.1]], "relaxed_positions_A": [[-6.67, 4.02, 7.64], [-0.53, 0.08, 9.73], [-8.38, 4.52, 9.72], [-8.87, 6.73, 11.36], [-0.02, 2.29, 11.36], [-2.23, 6.64, 12.85], [-2.22, 2.24, 12.89], [-6.67, 4.44, 14.35], [-2.22, 4.44, 14.35], [0.0, 0.0, 16.06], [0.0, 4.44, 16.06], [0.0, 6.67, 17.77], [0.0, 2.22, 17.77], [-2.22, 6.67, 19.26], [-2.22, 2.22, 19.26], [-6.67, 4.44, 20.74], [-2.22, 4.44, 20.74], [0.0, 0.0, 22.45], [0.0, 4.44, 22.45], [0.0, 6.67, 24.16], [0.0, 2.22, 24.16], [-2.22, 6.67, 25.64], [-2.22, 2.22, 25.64], [-6.67, 4.44, 27.13], [-2.22, 4.44, 27.13], [-0.04, 8.53, 28.83], [-0.02, 4.42, 28.82], [-8.41, 6.47, 30.68], [-9.06, 2.06, 30.34], [-1.17, 7.07, 32.66], [-2.0, 0.35, 33.38], [-1.42, 3.05, 32.71], [-2.23, 8.46, 7.64], [-4.98, 4.52, 9.73], [-3.94, 0.08, 9.72], [-4.43, 2.28, 11.36], [-4.47, 6.74, 11.36], [-6.67, 2.2, 12.85], [-6.67, 6.68, 12.89], [-2.22, 0.0, 14.35], [-6.67, 0.0, 14.35], [-4.44, 4.44, 16.06], [-4.44, 0.0, 16.06], [-4.44, 2.22, 17.77], [-4.44, 6.67, 17.77], [-6.67, 2.22, 19.26], [-6.67, 6.67, 19.26], [-2.22, 0.0, 20.74], [-6.67, 0.0, 20.74], [-4.44, 4.44, 22.45], [-4.44, 0.0, 22.45], [-4.44, 2.22, 24.16], [-4.44, 6.67, 24.16], [-6.67, 2.22, 25.64], [-6.67, 6.67, 25.64], [-2.22, 0.0, 27.13], [-6.67, 0.0, 27.13], [-4.47, 4.73, 28.88], [-4.39, 0.22, 28.82], [-4.25, 2.45, 30.47], [-4.0, 6.96, 30.62], [-6.67, 1.9, 31.34], [-6.39, 4.13, 32.64], [-6.19, 8.17, 32.19], [-3.83, 4.17, 52.87], [-2.8, 2.64, 52.75], [-1.5, 3.96, 52.05], [-4.36, 0.88, 51.42], [-8.73, 3.07, 51.44], [-3.12, 1.98, 51.34], [-7.5, 4.22, 51.45], [-6.17, 3.43, 50.75], [-1.7, 1.18, 50.81], [-4.8, 4.18, 50.34], [-0.29, 1.95, 50.37], [-3.58, 3.06, 50.1], [-8.01, 0.83, 50.1], [-2.01, 4.18, 49.41], [-6.46, 1.96, 49.46], [-5.06, 0.52, 48.87], [-0.63, 2.72, 48.89], [-3.7, 1.97, 48.41], [-8.16, 4.21, 48.43], [-2.12, 0.86, 47.62], [-6.57, 3.08, 47.62], [-0.91, 1.98, 47.47], [-5.36, 4.2, 47.47], [-3.97, 3.45, 46.96], [-8.42, 1.23, 46.96], [-2.58, 4.2, 46.49], [-7.02, 1.97, 46.49], [-1.37, 3.09, 46.34], [-5.81, 0.86, 46.34], [-8.68, 4.19, 45.52], [-4.24, 1.97, 45.52], [-2.82, 0.5, 45.05], [-7.27, 2.72, 45.05], [-1.45, 1.99, 44.57], [-5.9, 4.21, 44.57], [-8.77, 0.87, 43.76], [-4.33, 3.09, 43.76], [-7.56, 1.97, 43.61], [-3.12, 4.2, 43.61], [-1.73, 3.45, 43.11], [-6.18, 1.23, 43.11], [-0.34, 4.2, 42.65], [-4.78, 1.97, 42.65], [-8.02, 3.09, 42.49], [-3.57, 0.86, 42.49], [-6.44, 4.19, 41.67], [-2.0, 1.97, 41.67], [-0.58, 0.5, 41.2], [-5.03, 2.72, 41.2], [-8.1, 1.99, 40.72], [-3.66, 4.21, 40.72], [-6.53, 0.87, 39.91], [-2.09, 3.09, 39.91], [-5.32, 1.97, 39.76], [-0.88, 4.2, 39.76], [-8.38, 3.45, 39.26], [-3.94, 1.23, 39.26], [-6.99, 4.2, 38.79], [-2.54, 1.97, 38.8], [-5.79, 3.09, 38.63], [-1.34, 0.86, 38.63], [-4.22, 4.17, 37.84], [-8.64, 1.97, 37.84], [-7.27, 0.49, 37.33], [-2.79, 2.72, 37.36], [-5.91, 2.0, 36.84], [-1.44, 4.23, 36.85], [-4.29, 0.84, 36.15], [-8.76, 3.09, 36.1], [-3.12, 1.98, 35.93], [-7.56, 4.21, 35.9], [-6.17, 3.44, 35.39], [-1.72, 1.21, 35.4], [-4.72, 4.23, 34.97], [-0.3, 2.01, 34.93], [-3.59, 3.06, 34.82], [-8.01, 0.88, 34.75], [-6.46, 1.94, 33.91], [-4.97, 0.54, 33.57], [-3.73, 1.93, 32.96], [-3.83, 8.62, 52.87], [-2.8, 7.09, 52.75], [-1.5, 8.41, 52.05], [-4.36, 5.33, 51.42], [-8.73, 7.51, 51.44], [-3.12, 6.43, 51.34], [-7.5, 8.67, 51.45], [-6.17, 7.88, 50.75], [-1.7, 5.63, 50.81], [-4.8, 8.63, 50.34], [-0.29, 6.4, 50.37], [-3.58, 7.51, 50.1], [-8.01, 5.27, 50.1], [-2.01, 8.63, 49.41], [-6.46, 6.4, 49.46], [-5.06, 4.96, 48.87], [-0.63, 7.17, 48.89], [-3.7, 6.42, 48.41], [-8.16, 8.65, 48.43], [-2.12, 5.31, 47.62], [-6.57, 7.53, 47.62], [-0.91, 6.42, 47.47], [-5.36, 8.64, 47.47], [-3.97, 7.9, 46.96], [-8.42, 5.68, 46.96], [-2.58, 8.64, 46.49], [-7.02, 6.42, 46.49], [-1.37, 7.53, 46.34], [-5.81, 5.31, 46.34], [-8.68, 8.63, 45.52], [-4.24, 6.41, 45.52], [-2.82, 4.94, 45.05], [-7.27, 7.16, 45.05], [-1.45, 6.43, 44.57], [-5.9, 8.65, 44.57], [-8.77, 5.32, 43.76], [-4.33, 7.54, 43.76], [-7.56, 6.42, 43.61], [-3.12, 8.64, 43.61], [-1.73, 7.9, 43.11], [-6.18, 5.68, 43.11], [-0.34, 8.64, 42.65], [-4.78, 6.42, 42.65], [-8.02, 7.53, 42.49], [-3.57, 5.31, 42.49], [-6.44, 8.63, 41.67], [-2.0, 6.41, 41.67], [-0.58, 4.94, 41.2], [-5.03, 7.16, 41.2], [-8.1, 6.43, 40.72], [-3.66, 8.65, 40.72], [-6.53, 5.32, 39.91], [-2.09, 7.54, 39.91], [-5.32, 6.42, 39.76], [-0.88, 8.64, 39.76], [-8.38, 7.9, 39.26], [-3.94, 5.68, 39.26], [-6.99, 8.65, 38.78], [-2.54, 6.42, 38.79], [-5.79, 7.53, 38.63], [-1.33, 5.31, 38.64], [-4.22, 8.61, 37.87], [-8.67, 6.45, 37.78], [-7.26, 4.95, 37.34], [-2.81, 7.18, 37.37], [-5.89, 6.44, 36.85], [-1.4, 8.65, 36.86], [-4.3, 5.3, 36.15], [-8.77, 7.52, 36.01], [-3.08, 6.41, 35.93], [-7.57, 8.64, 35.87], [-6.16, 7.9, 35.42], [-1.73, 5.65, 35.45], [-4.74, 8.65, 34.98], [-0.37, 6.38, 34.85], [-3.55, 7.52, 34.8], [-8.02, 5.28, 34.76], [-6.5, 6.36, 33.94], [-4.95, 4.99, 33.57], [-3.67, 6.44, 33.05]], "largest_force_eV_per_A": 0.03}, "notes_on_the_results": {"warnings": ["InGaSb₂'s bare levels, and so the dipole, are those of its partly filled plane, and may be far from a real surface's. So may the line-up, where the crystals hardly bond.", "Spin–orbit coupling may close or invert InGaSb₂'s gap, so its edges may be out by a few tenths of an eV.", "Alone, the slab of CuPN₂ carries a field, by which its bare levels were moved 0.15 eV.", "Alone, the slab of CuPN₂ has states deep in its gap, as a face that isn't fully reconstructed does. Its bare levels, the dipole and the work may therefore be far from a real surface's, and so may the line-up where the crystals hardly bond.", "In r²SCAN's narrower gaps the two crystals' bands overlap, so charge that passes between them may make the offsets too small.", "The joined cell has rearranged, moving an atom of Ga in InGaSb₂ by 2.6 Å, and another search could end elsewhere.", "The crystals have begun to react or mix, and the values include that. These atoms have lost at least half of their shortest bonds to their own crystal, and are bonded to the other: 1 Ga of InGaSb₂ (from Sb to P), 2 Ga of InGaSb₂ (from Sb to N), 2 Sb of InGaSb₂ (from Ga to Cu) and 1 Sb of InGaSb₂ (from Ga to N).", "Another arrangement ties with the reported one, so its values could have come first.", "The comparison with measurements was made on an earlier build than this pair's runs, and wasn't repeated on theirs.", "The comparison with measurements had no search of the whole zone, and took every spin–orbit shift from r²SCAN, so it doesn't test how the edges of InGaSb₂ are found here."], "why_null": "Values of bare_ionisation_energy_eV, bare_electron_affinity_eV, work_of_separation_J_per_m2, interface_dipole_eV and other_endings that aren't known to be sound are left out."}, "run_times": ["structure search with the learned potential PET-MAD and D3 (224 atoms): 661 s on 16 vCPUs (AMD EPYC).", "r²SCAN+rVV10 potentials and edges of a bulk crystal in our DFT code, 2 runs (4 to 8 atoms): 4 to 6 s each on 16 vCPUs (AMD EPYC).", "HSE06 band edges of a bulk crystal in our DFT code, 2 runs (4 to 8 atoms): 6 to 8 s each on 16 vCPUs (AMD EPYC).", "r²SCAN+rVV10 relaxation of a slab in our DFT code, 5 runs (64 to 224 atoms): 60 to 781 s each on 16 vCPUs (AMD EPYC, Intel Xeon).", "r²SCAN+rVV10 single point of a slab in our DFT code, 2 runs (224 atoms): 391 to 504 s each on 60 vCPUs (AMD EPYC, Intel Xeon).", "r²SCAN+rVV10 single point of a slab in our DFT code, 3 runs (64 to 160 atoms): 135 to 236 s each on 16 vCPUs (AMD EPYC, Intel Xeon).", "structure search with the learned potential PET-MAD and D3 (224 atoms): 1,082 s on 16 vCPUs (AMD EPYC).", "r²SCAN+rVV10 single point of a slab in our DFT code, 3 runs (224 atoms): 313 to 763 s each on 32 vCPUs (AMD EPYC, Intel Xeon).", "r²SCAN+rVV10 single point of a slab in our DFT code, 4 runs (64 to 160 atoms): 66 to 370 s each on 16 vCPUs (AMD EPYC, Intel Xeon).", "potentials and band edges of a bulk crystal in our DFT code, in r²SCAN+rVV10, 2 runs (4 to 8 atoms): 4 to 9 s each on 16 vCPUs (AMD EPYC, Intel Xeon).", "r²SCAN+rVV10 relaxation of a slab in our DFT code, 2 runs (224 atoms): 275 to 1,059 s each on 32 vCPUs (AMD EPYC, Intel Xeon).", "r²SCAN+rVV10 relaxation of a slab in our DFT code, 2 runs (64 atoms): 235 to 295 s each on 16 vCPUs (AMD EPYC, Intel Xeon).", "energies of bare slabs, with their faces cut and relaxed, in the learned potential PET-MAD with D3, 2 runs (64 atoms): 30 to 33 s each on 4 vCPUs (AMD EPYC).", "HSE06 band edges of InGaSb₂, at listed points and over the zone, in our DFT code (4 atoms): 8 s on 16 vCPUs (AMD EPYC).", "HSE06 band edges of InGaSb₂ over the zone, without and with spin–orbit coupling, each started from r²SCAN, in our DFT code (4 atoms): 70 s on 16 vCPUs (Intel Xeon).", "HSE06 band edges of CuPN₂, at listed points and over the zone, in our DFT code (8 atoms): 13 s on 16 vCPUs (AMD EPYC)."]}